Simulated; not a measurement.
{"formula": "K6PaO6", "space_group": "R-3", "property": "effective masses", "method": {"name": "r²SCAN without spin–orbit coupling or phonons, as the bare bands' conductivity masses, averaged over each edge's carriers at 300 K", "program": "The DFT code and BoltzTraP2 26.3.1"}, "notes": ["A carrier's mass is the harmonic mean over directions.", "The distance to the next band is the least at one k-point, among the states within 0.1 eV of the edge.", "A density-of-states mass is that of one band with both spins which would hold as many carriers.", "The moments are held in their order, which a real crystal may have lost at 300 K. Another order, even of nearly the same energy, can halve or double a heavy mass.", "In reality an actinide's 5f bands are much changed by spin–orbit coupling and by correlation, which are left out, so the figures for any edge that is made of them are only a rough guide.", "Coordinates of k are in the reciprocal axes of the conventional cell.", "The remaining notes are on the crystal's structure and ground state.", "Few compounds of Pa have been made, so a missing competing phase is likelier than usual.", "The ground state's two gaps alone don't show whether spin–orbit coupling has inverted the bands.", "By the formula's charges, its anions' p bands have holes, which r²SCAN tends to spread too far. A real crystal would probably trap those, on single anions or between two, and so have a wider gap.", "r²SCAN can choose the wrong magnetic order, or give one to a crystal that really has none."], "caution": "Some of these results are doubtful; see the notes after them.", "values": {"electron_mass_mₑ": 21, "electron_masses_by_direction_mₑ": {"in the ab plane": 18, "along c": 29}, "electron_density_of_states_mass_mₑ": 10, "effective_density_of_conduction_states_at_300_K_per_cm3": 8.2e+20, "conduction_bottom_at": "near k = (0, 0, 0.44)", "distance_to_the_next_conduction_band_of_its_spin_eV": 2.86, "distance_to_the_conduction_bottom_of_the_other_spin_eV": 2.85, "hole_mass_mₑ": 29, "hole_masses_by_direction_mₑ": {"in the ab plane": 31, "along c": 26}, "hole_density_of_states_mass_mₑ": 17, "effective_density_of_valence_states_at_300_K_per_cm3": 1.7e+21, "valence_top_at": "zone-boundary point k = (0.5, 0.5, 0)", "distance_to_the_next_valence_band_of_its_spin_eV": 0.0, "distance_to_the_valence_top_of_the_other_spin_eV": 0.25}, "structure": {"cell": {"a": 10.199, "c": 8.385}, "sites": [["K", "18f", 0.0463, 0.2603, 0.6624], ["Pa", "3a", 0, 0, 0], ["O", "18f", 0.037, 0.1867, 0.1551]], "relaxed_in": "r²SCAN", "starting_structure": "a guess, made by putting other elements into another crystal's structure, and relaxing or resizing it with learned potentials"}, "ground_state": {"method": "r²SCAN", "program": "dft", "energy_above_hull_meV_per_atom": 23, "magnetic_order": "ferromagnetic", "kind_of_order_is_decided_in_this_method": false}, "notes_on_the_results": {"notes": ["The gap of these bands, 0.14 eV, is well under HSE06's, 0.76, so their edges may be other states than the real ones, or have other shapes.", "The remaining notes are on the crystal's structure and ground state.", "The magnetic order is undecided, since a rougher run with opposed spins, which are slight within the atomic spheres, ended near or below parallel spins and wasn't followed up."], "on_the_method": {"known_error": "We have no test on magnets or on bands as narrow as its electrons' and holes', whose masses depend strongly on the functional, and whose real carriers often hop as small polarons."}}, "run_times": {"this_property": ["r²SCAN single point with band energies, 5 runs (13 atoms, 160 k-points, spin-polarised): from 11 s (bands at 97 k-points) to 34 s (bands at 320 k-points) on 16 vCPUs, summing to 1.7 min.", "BoltzTraP2, band interpolation and Boltzmann transport (13 atoms, 10 bands, 97 irreducible k-points): 15 s on 4 vCPUs (Intel Xeon).", "Together these used 29 vCPU-minutes."]}}